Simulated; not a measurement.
{"series": "Core-level shifts of the host's atoms around a guest on a site of Ca next to an interstitial F in fluorite CaF₂", "what_changes": "the guest and the charge, and with them at times the shape or the kind of site", "about": "These values are gathered from the members' own records, and the series may have further members that aren't given here. A pair of members is compared in the methods that have both. The methods disagree on it if two put it in opposite orders, each by more than any stated margin, and it's otherwise too close to tell if one is within that margin. Signs are counted likewise. A percentage is null where the mean size is within the margin. Agreement between methods doesn't show that they're right.", "quantities": [{"quantity": "the F 1s shift of any F that is bonded to H, or else of the defect's own F, or else of the one whose bonds it changes most, or if our count of bonds finds none, of the one within 5.5 Å that has the largest initial-state shift, against its own site in the perfect crystal (or, if it's on none, the mean of the sites), in eV", "methods_and_checks": ["Each is a ΔSCF shift in VASP, with a whole core hole, on r²SCAN's structure in a cell of 120 sites, and is positive for a higher binding energy. A small v is a vacancy. This method missed its lab check: r²SCAN's shifts of hosts' atoms were a mean 56% off those measured for the same bonds at surfaces, at interfaces and in films, mostly too large at charged defects and too small at neutral ones, and its shifts of guests were 89% off. That of Si–H in silicon had the wrong sign, and no metal's line was checked."], "members": [{"member": "La_Ca–F_i(0)", "note": "The F is part of the defect itself, on no site of F's own or sharing one, and has 1 La at 2.42 Å, 8 F at 2.46 to 2.57 Å and 5 Ca at 2.67 to 2.80 Å.", "r²SCAN": -1.32, "HSE06": -1.36, "PBEsol": -1.26}, {"member": "Y_Ca–F_i(0)", "note": "The F is part of the defect itself, on no site of F's own or sharing one, and has 1 Y at 2.37 Å, 8 F at 2.41 to 2.57 Å and 5 Ca at 2.64 to 2.82 Å. A list of an atom's neighbours stops at twelve or fourteen, and may skip mere contacts, so more atoms can lie within its range of lengths.", "r²SCAN": -1.38, "HSE06": -1.42, "PBEsol": -1.31}], "agreement": {"margin": 0.1, "all methods": {"on_each_member's_sign": {"agree": 2, "disagree": 0}, "on_each_pair's_order": {"agree": 0, "disagree": 0, "too_close_to_tell": 1}}, "HSE06 against r²SCAN": {"on_each_member's_sign": {"agree": 2, "disagree": 0}, "on_each_pair's_order": {"agree": 0, "disagree": 0, "too_close_to_tell": 1}, "mean_difference": -0.04, "mean_absolute_difference_as_percent_of_the_mean_size": 3.0, "mean_absolute_difference_in_changes_between_members_as_percent_of_their_mean_size": null}, "PBEsol against r²SCAN": {"on_each_member's_sign": {"agree": 2, "disagree": 0}, "on_each_pair's_order": {"agree": 0, "disagree": 0, "too_close_to_tell": 1}, "mean_difference": 0.065, "mean_absolute_difference_as_percent_of_the_mean_size": 4.8, "mean_absolute_difference_in_changes_between_members_as_percent_of_their_mean_size": null}}}]}